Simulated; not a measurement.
{"formula": "Sr2Mg3Au6", "space_group": "R-3c", "property": "Bader charges", "method": {"name": "r²SCAN, with Bader's analysis of the density", "program": "our DFT code", "known_error": "In our tests on over 100 crystals, our DFT code's and VASP's mean charges of an element differed by 0.01 e in the median, and by about 0.3 e at most, in perchlorates, where our DFT code's match a calculation with all the electrons."}, "notes": ["A Bader charge is not an oxidation state: in a salt it's usually smaller, and in an alloy it also counts how the atoms share the space.", "Our own script averages the atoms' charges, and gives any maximum of the density on a bond between two like atoms of a non-metal or metalloid to those atoms.", "Electrons between the atoms, as in an electride, count as an atom's unless the density has a maximum there.", "The values leave out spin–orbit coupling."], "structure": {"cell": {"a": 8.648, "c": 22.568}, "sites": [["Sr", "12c", 0, 0, 0.0947], ["Mg", "18e", 0.2057, 0, 0.25], ["Au", "36f", 0.0088, 0.3659, 0.3524]], "relaxed_in": "r²SCAN", "starting_structure": "a guess, made by putting other elements into another crystal's structure, and relaxing or resizing it with learned potentials"}, "values": {"mean_charges_e": {"Sr": 1.46, "Mg": 1.52, "Au": -1.24}, "mean_basin_volumes_Å3": {"Sr": 19.2, "Mg": 6.8, "Au": 30.8}}, "ground_state": {"method": "r²SCAN", "program": "our DFT code", "energy_above_hull_meV_per_atom": 41, "magnetic_order": "none"}, "run_times": {"this_property": ["Our DFT code, r²SCAN single point with Bader charges (22 atoms, 6×6×6 k-mesh): 50 s on 16 vCPUs (Intel Xeon)."]}}